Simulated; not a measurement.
{"formula": "Ti13Se24", "space_group": "P-1", "property": "orbital make-up of the electronic states", "method": {"name": "r²SCAN, with Löwdin's projections of the states", "program": "our DFT code", "known_error": "In our tests on 61 crystals, our DFT code and VASP agreed within 0.05 eV on a centre and 1 point on a share nine times in ten, but another choice of orbitals often changes a share by 10 to 60% of itself, and typically moves a centre by 0.1 eV, or by 0.3 for an early metal's d and 0.7 for a metal's p."}, "notes": ["Our DFT code projects the states on free atoms' orbitals, made orthogonal by Löwdin's method, and our own script averages over energy, so counts and shares are approximate.", "A shell's centre is the mean energy of the middle 80% of its filled states, over all its element's atoms, and its marks are the means around their 10% and 90% points. Its count includes its share of the bonds, so a formally empty shell has one too.", "Energies are from the Fermi level, and states are counted down to −17 eV. A shell may have gaps between its marks, so its centre is a mean and needn't be a level. Weight in a distant band can pull a mark far out, and the centre too.", "Densities of states are of both spins, and are converged to about 5%, except beside narrow peaks and in dips. Those at the Fermi level are averaged over about 0.1 eV, so beside a steep edge they take in its tail.", "The rest of the states lies in shells that aren't named, such as most elements' outer s, or in no orbital, as between the atoms. Most metals' empty p shells aren't projected on, so their neighbours' counts and shares take in part of that weight.", "These states are calculated without spin–orbit coupling, which would split Se 4p."], "values": {"filled_shells": {"Ti 3d": {"electrons_per_atom": 2.7, "centre_eV": -3.06, "lower_mark_eV": null, "upper_mark_eV": -0.8}, "Se 4p": {"electrons_per_atom": 4.5, "centre_eV": -3.28, "lower_mark_eV": -5.1, "upper_mark_eV": -1.6}}, "states_at_the_fermi_level_per_eV_per_atom": 0.41, "mean_states_per_eV_per_atom_in_ranges_from_the_fermi_level": {"−1.5 to 0 eV": 0.25, "−0.3 to 0 eV": 0.29, "0 to 0.3 eV": 0.62, "0 to 1.5 eV": 1.13}, "shares_at_the_fermi_level_percent": {"Ti 3d": 82, "Se 4p": 14, "the rest": 4}, "states_at_the_fermi_level_per_eV_per_atom_of_its_element": {"Ti 3d": 0.96, "Se 4p": 0.089}}, "structure": {"cell": {"a": 9.431, "b": 9.448, "c": 10.723, "alpha": 67.78, "beta": 67.7, "gamma": 82.03}, "sites": [["Ti", "1a", 0, 0, 0], ["Ti", "1c", 0, 0.5, 0], ["Ti", "1d", 0.5, 0, 0], ["Ti", "2i", 0.0044, 0.4995, 0.66], ["Ti", "2i", 0.2435, 0.2604, 0.1683], ["Ti", "2i", 0.2445, 0.2422, 0.8373], ["Ti", "2i", 0.248, 0.2547, 0.4971], ["Ti", "2i", 0.4897, 0.0068, 0.3319], ["Se", "2i", 0.0423, 0.7023, 0.7509], ["Se", "2i", 0.043, 0.7065, 0.4175], ["Se", "2i", 0.0493, 0.7089, 0.0809], ["Se", "2i", 0.2057, 0.0368, 0.0898], ["Se", "2i", 0.2064, 0.0357, 0.7496], ["Se", "2i", 0.2069, 0.0461, 0.415], ["Se", "2i", 0.2883, 0.4531, 0.9172], ["Se", "2i", 0.2888, 0.4586, 0.2521], ["Se", "2i", 0.2897, 0.4527, 0.5876], ["Se", "2i", 0.4661, 0.7957, 0.5774], ["Se", "2i", 0.465, 0.7954, 0.2471], ["Se", "2i", 0.4654, 0.7932, 0.9155]], "relaxed_in": "r²SCAN", "starting_structure": "a guess, made by putting other elements into another crystal's structure, and relaxing or resizing it with learned potentials"}, "ground_state": {"method": "r²SCAN", "program": "our DFT code", "energy_above_hull_meV_per_atom": 0, "magnetic_order": "none"}, "notes_on_the_results": {"notes": ["Part of Ti 3d lies far down, among the s bands, which pull its lower mark down to −7.1 eV, so that isn't given as a value.", "Within 1.5 eV of the Fermi level the density of states, per eV and atom and averaged over about 0.1 eV, is highest (2.05) at +1.25 eV. Within 1.5 eV of the Fermi level it is lowest (0.097) at −0.50 eV."]}, "run_times": {"this_property": ["Our DFT code, r²SCAN single point with density of states (37 atoms, 4×4×4 k-mesh, 448-point k-mesh for the density of states): 6.6 min on 16 vCPUs (AMD EPYC)."]}}